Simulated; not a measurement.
{"material": "P-62m Pd₂Si(0001) on P6₃/mmc BN(0001)", "family": "metals on semiconductors and insulators", "design": {"substrate": "BN", "film": "Pd2Si", "fit": 1}, "method": "One abrupt interface between two stoichiometric slabs in vacuum, at 0 K, with the film strained to the substrate. Indices are on the axes of each space group's standard setting. Each crystal was relaxed beforehand in r²SCAN+rVV10 in VASP. The learned potential PET-MAD ranked its faces and endings, and with D3 chose the arrangement, and but for magnetic metals and some other magnets set the film's thinning and inner displacements and each slab's far face, which DFT holds as they are. r²SCAN+rVV10 in our DFT code (PAW, 480 eV, dipole correction) relaxed up to 6 Å on each side of the interface, and the same atoms of each slab alone, for up to three pairs of endings. The values are those of the pair with the highest work of separation less the cost of its two cuts, which is the potential's less what the bare slabs gain in DFT. Band edges are those of the unstrained bulk crystals in HSE06, plus any spin–orbit shift from r²SCAN in VASP, lined up by the atoms' potentials in each slab's middle, and followed to the interface along any field there.", "check_against_measurements": {"summary": "The barriers were compared with published measurements on 249 pairs, whatever face was measured and with a pair's two barriers related by its measured gap, and were 0.45 eV off for electrons and 0.53 for holes (root mean square), with the largest misses on wide gaps. Their differences between two substrates under one metal beat predicting none, though for electrons only narrowly without the gaps of over 5 eV, but those between two metals on one substrate didn't: they were 0.44 eV off against 0.38, though 70% of those measured at 0.2 eV or more had the right sign. The works were compared with those of 62 pairs, mostly from liquid drops on ceramics or glass and then raised by 28% (the median by which the solid metals' calculated surface energies exceed their liquids' measured surface tensions), and were 0.76 J/m² too high on average, most of all on nitrides, SiC and diamond, and their differences were worse than predicting none (1.04 against 0.54 J/m²). The dipole is unchecked. Where two metals' barriers were calculated to differ by 0.65 eV or more, the measured difference was typically a third of that, so a ranking of metals is the calculation's, and may not hold in real contacts. The 25 electron barriers that were calculated at 0.6 eV or less, with 1.5 eV or more for holes, were 0.5 eV too low on average. About a fifth of the library was added after this comparison: most of its magnets, ordered alloys and semimetals, every crystal of over 24 atoms, and those with Pr, Nd or a noble gas. Eleven electron barriers with those metals, seven of them Cr's, were then 0.77 eV off, or 0.43 without Cr on BN, which was 2.2 eV too low. Three more were stopped unfinished.", "properties": {"electron barrier": {"bar": "missed, with an error in a change of substrate of 0.63 eV, against a bar of 0.40 and 1.31 for predicting no change", "least_change_taken_as_resolved": "0.65 eV"}, "hole barrier": {"bar": "missed, with an error in a change of substrate of 0.80 eV, against a bar of 0.40 and 1.71 for predicting no change", "least_change_taken_as_resolved": "0.8 eV"}}, "failed": {"a barrier's change between two metals on one substrate": "an error of 0.44 eV, against a bar of 0.40 and 0.38 for predicting no change", "work of separation": "an error in a change of 1.04 J/m², against a bar of 0.45 and 0.54 for predicting no change"}}, "known_limit": "Against measurements of liquid metals on crystals with a gap, this method's works of separation did worse than predicting no change. They are those of ideal, clean faces, and can be many times the measured ones, above all on diamond, SiC and nitrides.", "warnings": ["Nothing tests how far the two crystals would react in time, or whether this interface could be grown. Other faces, endings or oxygen contents can give very different values."], "substrate": {"formula": "BN", "space_group": "P6_3/mmc", "lattice_lengths_A": [2.502, 2.502, 6.471], "face": "(0001)", "cells_in_the_ending": 1, "outer_planes_before_relaxing": "BN, BN at 3.2 Å", "on_the_relaxed_bare_face": "each element's outermost atom lies at a depth of 0.0 Å for B and 0.0 Å for N", "hse06_gap_eV": 5.52, "r2scan_rvv10_gap_without_spin_orbit_coupling_eV": 4.72, "spin_orbit_coupling_included": false, "bare_ionisation_energy_eV": 6.59, "bare_electron_affinity_eV": 1.07}, "film": {"formula": "Pd2Si", "space_group": "P-62m", "lattice_lengths_A": [6.466, 6.466, 3.492], "face": "(0001)", "cells_in_the_ending": 1, "outer_planes_before_relaxing": "Pd₃Si₂, Pd₃Si at 1.7 Å", "on_the_relaxed_bare_face": "each element's outermost atom lies at a depth of 0.0 Å for Pd and 0.3 Å for Si", "note": "The lattice lengths are the unstrained crystal's, and the bare levels the strained film's.", "bare_work_function_eV": 4.51}, "fit": "1 cell of Pd₂Si(0001) on 7 of BN(0001), with [11-20] along [5-4-10], in 38.0 Å² and 120 atoms; the film is strained by +2.4% and +2.4% in the plane and −4.5% along its normal", "values": {"electron_barrier_eV": 2.49, "hole_barrier_eV": 3.02, "work_of_separation_J_per_m2": 0.52, "shortest_distance_across_A": 3.01, "interface_dipole_eV": 0.94}, "standard_errors": {}, "definitions": {"electron_barrier_eV": "The substrate's conduction edge less the Fermi level.", "hole_barrier_eV": "The Fermi level less the substrate's valence edge.", "work_of_separation_J_per_m2": "The energy to part the interface into two relaxed slabs, with the film still strained.", "shortest_distance_across_A": "The shortest distance between an atom of the substrate and one of the film.", "interface_dipole_eV": "How far joining raises the film's levels against the substrate's, from where a common vacuum level puts them."}, "search": ["the learned potential PET-MAD, with D3's dispersion, relaxed 32 placings of 2 pairs of endings, and has a work of separation of 0.55 J/m² for this one", "BN ends, before relaxing and in one cell of its face, in BN, BN at 3.2 Å", "Pd₂Si ends, before relaxing and in one cell of its face, in Pd₃Si₂, Pd₃Si at 1.7 Å"], "other_endings": ["in the same DFT with Pd₂Si ending in Pd₃Si, Pd₃Si₂ at 1.7 Å, which ranks 0.05 J/m² behind: electron barrier 2.71 eV, hole barrier 2.80 eV, dipole +0.89 eV and work of separation 0.49 J/m², with a bare work function of 4.68 eV for Pd₂Si and Si–N nearest across (its joined cell's furthest atom, of Si, moved 0.19 Å)"], "bonding": "shortest distance across 3.01 Å (Pd–N, the film's atom first); contacts within 1.17 times their covalent radii and 0.7 Å of both atoms' shortest: none", "structure": {"cell_A": [[-1.251, 6.501, 0.0], [-5.005, -4.334, 0.0], [0.0, 0.0, 44.8]], "symbols": "B N B N B N B N B N B N B N B N B N B N B N B N B N B N B N B N B N B N B N B N B N B N B N B N B N B N B N B N B N B N B N B N B N B N B N B N B N B N B N B N B N B N Pd Pd Pd Si Pd Pd Pd Si Si Pd Pd Pd Si Pd Pd Pd Si Si Pd Pd Pd Si Pd Pd Pd Si Si Pd Pd Pd Si Pd Pd Pd Si Si", "substrate_atoms": 84, "positions_from_the_learned_potential_A": [[-3.74, -0.72, 6.86], [-2.49, -1.44, 6.86], [-2.51, -1.45, 10.18], [-3.76, -0.73, 10.18], [-3.75, -0.72, 13.55], [-2.5, -1.44, 13.55], [-2.5, -1.44, 16.78], [-3.75, -0.72, 16.78], [-3.75, -0.72, 20.13], [-2.5, -1.44, 20.13], [-2.51, -1.44, 23.46], [-3.76, -0.72, 23.49], [-4.99, 1.44, 6.86], [-3.74, 0.72, 6.86], [-3.76, 0.71, 10.18], [-5.01, 1.44, 10.18], [-5.0, 1.44, 13.55], [-3.75, 0.72, 13.55], [-3.75, 0.72, 16.78], [-5.0, 1.44, 16.78], [-5.0, 1.45, 20.13], [-3.75, 0.73, 20.14], [-3.76, 0.73, 23.51], [-5.01, 1.45, 23.49], [-2.49, 1.44, 6.86], [-1.23, 0.72, 6.86], [-1.26, 0.71, 10.18], [-2.51, 1.44, 10.18], [-2.5, 1.44, 13.55], [-1.25, 0.72, 13.55], [-1.25, 0.72, 16.78], [-2.5, 1.44, 16.78], [-2.5, 1.45, 20.13], [-1.25, 0.73, 20.13], [-1.25, 0.72, 23.44], [-2.51, 1.45, 23.49], [-3.74, 3.61, 6.86], [-2.49, 2.89, 6.86], [-2.51, 2.88, 10.18], [-3.76, 3.6, 10.18], [-3.75, 3.61, 13.55], [-2.5, 2.89, 13.55], [-2.5, 2.89, 16.78], [-3.75, 3.61, 16.78], [-3.75, 3.62, 20.13], [-2.5, 2.89, 20.13], [-2.51, 2.9, 23.46], [-3.76, 3.62, 23.42], [-4.99, -2.89, 6.86], [-4.99, 2.89, 6.86], [-5.01, 2.88, 10.18], [-5.01, -2.9, 10.18], [-5.0, -2.89, 13.55], [-5.0, 2.89, 13.55], [-5.0, 2.89, 16.78], [-5.0, -2.89, 16.78], [-5.0, -2.89, 20.13], [-5.0, 2.89, 20.13], [-5.01, 2.9, 23.44], [-5.01, -2.88, 23.4], [-1.23, 3.61, 6.86], [-4.99, -1.44, 6.86], [-5.01, -1.45, 10.18], [-1.26, 3.6, 10.18], [-1.25, 3.61, 13.55], [-5.0, -1.44, 13.55], [-5.0, -1.44, 16.78], [-1.25, 3.61, 16.78], [-1.25, 3.62, 20.13], [-5.0, -1.44, 20.13], [-5.02, -1.44, 23.44], [-1.26, 3.62, 23.42], [-1.23, -0.72, 6.86], [-1.23, 5.06, 6.86], [-1.26, 5.05, 10.18], [-1.26, -0.73, 10.18], [-1.25, -0.72, 13.55], [-1.25, 5.06, 13.55], [-1.25, 5.06, 16.78], [-1.25, -0.72, 16.78], [-1.25, -0.72, 20.13], [-1.25, 5.06, 20.13], [-1.26, 5.06, 23.46], [-1.26, -0.72, 23.42], [-4.19, 3.15, 37.85], [-1.38, -0.1, 37.85], [-5.6, -0.91, 37.85], [-3.72, 0.72, 37.94], [-3.38, -1.07, 36.28], [-5.44, 1.31, 36.28], [-2.35, 1.9, 36.28], [-2.47, 4.33, 36.48], [-4.97, -2.89, 36.48], [-4.22, 3.26, 34.63], [-1.28, -0.13, 34.63], [-0.67, 3.35, 34.63], [-3.72, 0.71, 34.66], [-3.39, -1.03, 33.0], [-5.4, 1.29, 33.0], [-2.38, 1.88, 33.0], [-2.47, 4.33, 33.0], [-4.97, -2.9, 33.0], [-4.21, 3.26, 31.34], [-1.28, -0.14, 31.34], [-0.68, 3.35, 31.34], [-3.72, 0.71, 31.34], [-3.39, -1.03, 29.67], [-5.4, 1.29, 29.67], [-2.38, 1.87, 29.67], [-2.47, 4.33, 29.75], [-4.97, -2.9, 29.75], [-4.21, 3.22, 28.03], [-1.31, -0.12, 28.03], [-5.65, -0.96, 28.03], [-3.72, 0.71, 27.93], [-3.37, -1.09, 26.37], [-5.46, 1.32, 26.37], [-2.34, 1.92, 26.37], [-2.47, 4.33, 26.69], [-4.98, -2.9, 26.68]], "relaxed_positions_A": [[-3.74, -0.72, 6.86], [-2.49, -1.44, 6.86], [-2.51, -1.45, 10.18], [-3.76, -0.73, 10.18], [-3.75, -0.72, 13.55], [-2.5, -1.44, 13.55], [-2.5, -1.44, 16.78], [-3.75, -0.72, 16.78], [-3.75, -0.72, 20.1], [-2.5, -1.44, 20.1], [-2.5, -1.44, 23.39], [-3.76, -0.72, 23.43], [-4.99, 1.44, 6.86], [-3.74, 0.72, 6.86], [-3.76, 0.71, 10.18], [-5.01, 1.44, 10.18], [-5.0, 1.44, 13.55], [-3.75, 0.72, 13.55], [-3.75, 0.72, 16.78], [-5.0, 1.44, 16.78], [-5.0, 1.45, 20.1], [-3.75, 0.73, 20.1], [-3.75, 0.72, 23.44], [-5.01, 1.45, 23.43], [-2.49, 1.44, 6.86], [-1.23, 0.72, 6.86], [-1.26, 0.71, 10.18], [-2.51, 1.44, 10.18], [-2.5, 1.44, 13.55], [-1.25, 0.72, 13.55], [-1.25, 0.72, 16.78], [-2.5, 1.44, 16.78], [-2.5, 1.45, 20.1], [-1.25, 0.73, 20.1], [-1.25, 0.72, 23.38], [-2.5, 1.45, 23.43], [-3.74, 3.61, 6.86], [-2.49, 2.89, 6.86], [-2.51, 2.88, 10.18], [-3.76, 3.6, 10.18], [-3.75, 3.61, 13.55], [-2.5, 2.89, 13.55], [-2.5, 2.89, 16.78], [-3.75, 3.61, 16.78], [-3.75, 3.62, 20.1], [-2.5, 2.89, 20.1], [-2.5, 2.9, 23.39], [-3.76, 3.61, 23.36], [-4.99, -2.89, 6.86], [-4.99, 2.89, 6.86], [-5.01, 2.88, 10.18], [-5.01, -2.9, 10.18], [-5.0, -2.89, 13.55], [-5.0, 2.89, 13.55], [-5.0, 2.89, 16.78], [-5.0, -2.89, 16.78], [-5.0, -2.89, 20.1], [-5.0, 2.89, 20.1], [-5.01, 2.9, 23.38], [-5.01, -2.89, 23.35], [-1.23, 3.61, 6.86], [-4.99, -1.44, 6.86], [-5.01, -1.45, 10.18], [-1.26, 3.6, 10.18], [-1.25, 3.61, 13.55], [-5.0, -1.44, 13.55], [-5.0, -1.44, 16.78], [-1.25, 3.61, 16.78], [-1.25, 3.62, 20.1], [-5.0, -1.44, 20.1], [-5.01, -1.44, 23.38], [-1.25, 3.61, 23.36], [-1.23, -0.72, 6.86], [-1.23, 5.06, 6.86], [-1.26, 5.05, 10.18], [-1.26, -0.73, 10.18], [-1.25, -0.72, 13.55], [-1.25, 5.06, 13.55], [-1.25, 5.06, 16.78], [-1.25, -0.72, 16.78], [-1.25, -0.72, 20.1], [-1.25, 5.06, 20.1], [-1.26, 5.06, 23.39], [-1.25, -0.72, 23.36], [-4.2, 3.15, 37.89], [-1.38, -0.1, 37.89], [-5.6, -0.91, 37.89], [-3.73, 0.72, 37.98], [-3.38, -1.07, 36.32], [-5.44, 1.31, 36.32], [-2.35, 1.91, 36.32], [-2.48, 4.33, 36.52], [-4.98, -2.89, 36.52], [-4.22, 3.26, 34.67], [-1.28, -0.13, 34.67], [-0.68, 3.35, 34.67], [-3.73, 0.72, 34.7], [-3.39, -1.03, 33.04], [-5.41, 1.3, 33.04], [-2.38, 1.88, 33.04], [-2.48, 4.33, 33.04], [-4.98, -2.9, 33.04], [-4.21, 3.26, 31.38], [-1.28, -0.14, 31.38], [-0.68, 3.35, 31.38], [-3.73, 0.72, 31.38], [-3.4, -1.02, 29.69], [-5.39, 1.3, 29.68], [-2.39, 1.87, 29.69], [-2.48, 4.33, 29.8], [-4.98, -2.9, 29.8], [-4.2, 3.22, 28.03], [-1.33, -0.12, 28.03], [-5.65, -0.94, 28.03], [-3.73, 0.72, 27.9], [-3.38, -1.13, 26.39], [-5.51, 1.34, 26.39], [-2.3, 1.94, 26.39], [-2.48, 4.33, 26.76], [-4.98, -2.9, 26.78]], "largest_force_eV_per_A": 0.018}, "run_times": ["structure search with the learned potential PET-MAD and D3 (120 atoms): 428 s on 16 vCPUs (AMD EPYC).", "r²SCAN+rVV10 potentials and edges of a bulk crystal in our DFT code (4 atoms): 3 s on 16 vCPUs (AMD EPYC).", "HSE06 band edges of a bulk crystal in our DFT code (4 atoms): 4 s on 16 vCPUs (AMD EPYC).", "r²SCAN+rVV10 relaxation of a slab in our DFT code, 5 runs (36 to 120 atoms): 46 to 359 s each on 16 vCPUs (AMD EPYC).", "r²SCAN+rVV10 single point of a slab in our DFT code, 5 runs (36 to 120 atoms): 36 to 193 s each on 16 vCPUs (AMD EPYC)."]}